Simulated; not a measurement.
{"material": "Fddd Sc₂Te₃(001) on F-43m BAs(110)", "family": "junctions of semiconductors and insulators", "design": {"substrate": "BAs", "film": "Sc2Te3", "fit": 1}, "method": "One abrupt interface between two stoichiometric slabs in vacuum, at 0 K, with the film strained to the substrate. Indices are on the axes of each space group's standard setting. Each crystal was relaxed beforehand in r²SCAN+rVV10 in VASP. The learned potential PET-MAD ranked its faces and endings, and with D3 chose the arrangement, and but for magnetic metals and some other magnets set the film's thinning and inner displacements and each slab's far face, which DFT holds as they are. r²SCAN+rVV10 in our DFT code (PAW, 480 eV, dipole correction) relaxed up to 6 Å on each side of the interface, and the same atoms of each slab alone, for up to three pairs of endings. The values are those of the pair with the highest work of separation less the cost of its two cuts, which is the potential's less what the bare slabs gain in DFT. Band edges are those of the unstrained bulk crystals in HSE06, plus any spin–orbit shift from r²SCAN in VASP, lined up by the atoms' potentials in each slab's middle, and followed to the interface along any field there.", "check_against_measurements": {"summary": "The valence offsets were compared with published measurements on 103 pairs, whatever face was measured, and the conduction offsets on 40, many of them derived from measured gaps. They were 0.91 and 0.93 eV off (root mean square). Half of the valence offsets were within 0.38 eV, but 19 missed by over 1 eV, and the worst by 3.9 eV. Sorted afterwards, those with a face that is said to be made neutral by a partly filled plane, or with a warning of a field, did no better than predicting no change, and those with a gap of over 6 eV were about 1.2 eV off. The work and the dipole are unchecked. About a fifth of the library was added after this comparison: most of its magnets, ordered alloys and semimetals, every crystal of over 24 atoms, and those with Pr, Nd or a noble gas.", "properties": {"valence offset": {"bar": "missed, with a mean error in a change of 0.92 eV, against a bar of 0.35 and 1.76 for predicting no change", "least_change_taken_as_resolved": "0.95 eV"}, "conduction offset": {"bar": "missed, with a mean error in a change of 0.70 eV, against a bar of 0.35 and 1.42 for predicting no change", "least_change_taken_as_resolved": "0.95 eV"}}}, "known_limit": "Our DFT code often warns that a k-mesh, which is shifted off Γ, lacks the crystal's symmetry. For 107 bulk crystals with that warning, the HSE06 gaps were within 0.1 eV of VASP's. Its effect on the slabs is untested.", "warnings": ["Nothing tests how far the two crystals would react in time, or whether this interface could be grown. Other faces, endings or oxygen contents can give very different values."], "caution": "Some of these results are doubtful; see the notes after them.", "substrate": {"formula": "BAs", "space_group": "F-43m", "lattice_lengths_A": [4.78, 4.78, 4.78], "face": "(110)", "cells_in_the_ending": 1, "outer_planes_before_relaxing": "BAs, BAs at 1.7 Å", "on_the_relaxed_bare_face": "each element's outermost atom lies at a depth of 0.0 Å for As and 0.5 Å for B", "hse06_gap_eV": 1.75, "r2scan_rvv10_gap_without_spin_orbit_coupling_eV": 1.34, "spin_orbit_coupling_included": true, "bare_ionisation_energy_eV": 5.45, "bare_electron_affinity_eV": 3.69}, "film": {"formula": "Sc2Te3", "space_group": "Fddd", "lattice_lengths_A": [8.261, 11.688, 24.725], "face": "(001)", "cells_in_the_ending": 1, "outer_planes_before_relaxing": "ScTe₂, Sc₂Te₂ at 2.1 Å", "on_the_relaxed_bare_face": "each element's outermost atom lies at a depth of 0.0 Å for Te and 0.5 Å for Sc", "note": "The lattice lengths are the unstrained crystal's, and the bare levels the strained film's.", "hse06_gap_eV": 0.33, "r2scan_rvv10_gap_without_spin_orbit_coupling_eV": 0.25, "spin_orbit_coupling_included": true, "bare_ionisation_energy_eV": 4.74, "bare_electron_affinity_eV": 4.42}, "fit": "2 cells of Sc₂Te₃(001) on 6 of BAs(110), with [100] along [1-1-1], in 97.0 Å² and 248 atoms; the film is strained by +0.2% and +0.2% in the plane and +0.0% along its normal", "values": {"valence_offset_eV": 0.55, "conduction_offset_eV": -0.88, "work_of_separation_J_per_m2": 0.35, "shortest_distance_across_A": 2.31, "interface_dipole_eV": -0.16, "alignment": "straddling (type I), with the lower conduction edge in Sc₂Te₃ and the higher valence edge in Sc₂Te₃"}, "standard_errors": {}, "definitions": {"valence_offset_eV": "The film's valence edge less the substrate's.", "conduction_offset_eV": "The film's conduction edge less the substrate's.", "work_of_separation_J_per_m2": "The energy to part the interface into two relaxed slabs, with the film still strained.", "shortest_distance_across_A": "The shortest distance between an atom of the substrate and one of the film.", "interface_dipole_eV": "How far joining raises the film's levels against the substrate's, from where a common vacuum level puts them."}, "search": ["the learned potential PET-MAD, with D3's dispersion, relaxed 32 placings, and has a work of separation of 0.54 J/m² for this one", "BAs ends, before relaxing and in one cell of its face, in BAs, BAs at 1.7 Å", "Sc₂Te₃ ends, before relaxing and in one cell of its face, in ScTe₂, Sc₂Te₂ at 2.1 Å"], "other_endings": [], "bonding": "shortest distance across 2.31 Å (Te–B, the film's atom first); contacts within 1.17 times their covalent radii and 0.7 Å of both atoms' shortest: Te–B 2.1 per nm² at 2.31–2.36 Å, Sc–B 1.0 per nm² at 2.33 Å, Te–As 2.1 per nm² at 2.66–2.74 Å, Sc–As 2.1 per nm² at 2.69–2.78 Å", "structure": {"cell_A": [[6.761, 4.78, 0.0], [-6.761, 9.561, 0.0], [0.0, 0.0, 60.48]], "symbols": "B As B As B As B As B As B As B As B As B As B As B As B As B As B As B As B As B As B As B As B As B As B As B As B As B As B As B As B As B As B As B As B As B As B As B As B As B As B As B As B As B As B As B As B As B As B As B As B As B As B As B As B As B As B As B As B As B As B As B As B As B As B As B As B As B As B As B As B As B As B As B As B As B As B As B As B As B As B As B As B As B As B As B As B As Te Te Sc Sc Te Te Sc Sc Te Te Te Te Sc Sc Te Te Sc Sc Te Te Te Te Sc Sc Te Te Sc Sc Te Te Te Te Sc Sc Te Te Sc Sc Te Te Te Te Sc Sc Te Te Sc Sc Te Te Te Te Sc Sc Te Te Sc Sc Te Te Te Te Sc Sc Te Te Sc Sc Te Te Te Te Sc Sc Te Te Sc Sc Te Te", "substrate_atoms": 168, "positions_from_the_learned_potential_A": [[-1.69, 6.9, 7.29], [-3.38, 5.9, 6.76], [-3.38, 9.56, 8.59], [-1.69, 8.39, 8.6], [-1.69, 7.16, 10.31], [-3.38, 5.97, 10.29], [-3.38, 4.78, 11.98], [-1.69, 8.37, 11.98], [-1.69, 7.17, 13.67], [-3.38, 5.98, 13.67], [-3.38, 4.78, 15.36], [-1.69, 8.37, 15.36], [-1.69, 7.17, 17.05], [-3.38, 5.98, 17.05], [-3.38, 9.56, 18.74], [-1.69, 8.37, 18.74], [-1.69, 7.17, 20.43], [-3.38, 5.98, 20.43], [-3.38, 4.78, 22.12], [-1.69, 8.37, 22.12], [-1.69, 7.17, 23.81], [-3.38, 5.98, 23.81], [-3.36, 4.77, 25.51], [-1.69, 8.37, 25.5], [-1.7, 7.17, 27.2], [-3.37, 5.96, 27.21], [-3.29, 4.69, 28.87], [-1.68, 8.36, 28.93], [-1.69, 11.68, 7.29], [-3.38, 10.68, 6.76], [3.38, 4.78, 8.59], [5.07, 3.61, 8.6], [-1.69, 11.94, 10.31], [-3.38, 10.75, 10.29], [-3.38, 9.56, 11.98], [-1.69, 13.15, 11.98], [-1.69, 11.95, 13.67], [-3.38, 10.76, 13.67], [-3.38, 9.56, 15.36], [5.07, 3.59, 15.36], [-1.69, 11.95, 17.05], [-3.38, 10.76, 17.05], [3.38, 4.78, 18.74], [5.07, 3.59, 18.74], [-1.69, 11.95, 20.43], [-3.38, 10.76, 20.43], [-3.38, 9.56, 22.12], [5.07, 3.59, 22.12], [-1.69, 11.95, 23.81], [-3.38, 10.76, 23.81], [-3.38, 9.56, 25.49], [5.06, 3.6, 25.49], [-1.7, 11.93, 27.17], [-3.4, 10.77, 27.21], [-3.41, 9.28, 28.55], [5.03, 3.67, 28.81], [1.69, 2.12, 7.29], [-0.0, 1.12, 6.76], [-0.0, 4.78, 8.59], [1.69, 3.61, 8.6], [1.69, 2.38, 10.31], [0.0, 1.19, 10.29], [0.0, 0.0, 11.98], [1.69, 3.59, 11.98], [1.69, 2.39, 13.67], [0.0, 1.2, 13.67], [0.0, 0.0, 15.36], [1.69, 3.59, 15.36], [1.69, 2.39, 17.05], [0.0, 1.2, 17.05], [-0.0, 4.78, 18.74], [1.69, 3.59, 18.74], [1.69, 2.39, 20.43], [0.0, 1.2, 20.43], [0.0, 0.0, 22.12], [1.69, 3.59, 22.12], [1.69, 2.39, 23.81], [-0.0, 1.2, 23.81], [-6.74, 9.54, 25.5], [1.68, 3.57, 25.51], [1.67, 2.39, 27.21], [0.02, 1.15, 27.22], [-6.64, 9.42, 28.87], [1.66, 3.55, 29.05], [1.69, 6.9, 7.29], [-0.0, 5.9, 6.76], [-0.0, 9.56, 8.59], [1.69, 8.39, 8.6], [1.69, 7.16, 10.31], [0.0, 5.97, 10.29], [0.0, 4.78, 11.98], [1.69, 8.37, 11.98], [1.69, 7.17, 13.67], [0.0, 5.98, 13.67], [0.0, 4.78, 15.36], [1.69, 8.37, 15.36], [1.69, 7.17, 17.05], [0.0, 5.98, 17.05], [0.0, 9.56, 18.74], [1.69, 8.37, 18.74], [1.69, 7.17, 20.43], [0.0, 5.98, 20.43], [0.0, 4.78, 22.12], [1.69, 8.37, 22.12], [1.69, 7.17, 23.81], [-0.0, 5.98, 23.81], [0.0, 4.78, 25.49], [1.68, 8.39, 25.49], [1.67, 7.19, 27.19], [-0.01, 6.02, 27.19], [0.01, 4.54, 28.51], [1.62, 8.51, 28.81], [1.69, 11.68, 7.29], [-0.0, 10.68, 6.76], [-0.0, 14.34, 8.59], [-5.07, 8.39, 8.6], [1.69, 11.94, 10.31], [0.0, 10.75, 10.29], [0.0, 9.56, 11.98], [-5.07, 8.37, 11.98], [-5.07, 7.17, 13.67], [0.0, 10.76, 13.67], [0.0, 9.56, 15.36], [-5.07, 8.37, 15.36], [1.69, 11.95, 17.05], [-0.0, 10.76, 17.05], [-0.0, 14.34, 18.74], [-5.07, 8.37, 18.74], [-5.07, 7.17, 20.43], [-0.0, 10.76, 20.43], [0.0, 9.56, 22.12], [-5.07, 8.37, 22.12], [-5.07, 7.17, 23.81], [-0.0, 10.76, 23.81], [-0.01, 9.57, 25.48], [-5.06, 8.35, 25.49], [-5.05, 7.15, 27.16], [0.01, 10.79, 27.15], [-0.05, 9.67, 28.78], [-5.02, 8.14, 28.98], [5.07, 6.9, 7.29], [3.38, 5.9, 6.76], [3.38, 9.56, 8.59], [-1.69, 3.61, 8.6], [5.07, 7.16, 10.31], [3.38, 5.97, 10.29], [3.38, 4.78, 11.98], [-1.69, 3.59, 11.98], [-1.69, 2.39, 13.67], [3.38, 5.98, 13.67], [3.38, 4.78, 15.36], [-1.69, 3.59, 15.36], [5.07, 7.17, 17.05], [3.38, 5.98, 17.05], [3.38, 9.56, 18.74], [-1.69, 3.59, 18.74], [-1.69, 2.39, 20.43], [3.38, 5.98, 20.43], [3.38, 4.78, 22.12], [-1.69, 3.59, 22.12], [5.07, 7.17, 23.81], [3.38, 5.98, 23.81], [3.36, 4.77, 25.48], [-1.68, 3.57, 25.49], [5.1, 7.1, 27.14], [3.36, 6.02, 27.15], [3.28, 4.61, 28.53], [-1.66, 3.45, 28.83], [4.29, 6.24, 53.72], [0.71, 11.29, 53.72], [-0.88, 13.55, 53.17], [-0.88, 9.96, 51.67], [-2.66, 12.27, 51.47], [-5.86, 10.04, 51.47], [-4.26, 7.57, 51.67], [-0.88, 13.54, 49.48], [0.81, 11.18, 49.56], [4.19, 6.35, 49.55], [-5.96, 9.95, 47.47], [-2.56, 12.35, 47.47], [-4.26, 7.57, 47.45], [-0.88, 13.54, 45.42], [4.21, 6.39, 45.42], [0.8, 11.14, 45.42], [-4.26, 11.15, 45.41], [-4.26, 7.57, 43.39], [-2.58, 12.35, 43.36], [-5.94, 9.96, 43.37], [0.81, 11.15, 41.29], [4.19, 6.37, 41.29], [2.5, 8.76, 41.27], [2.5, 5.18, 39.24], [-5.96, 9.94, 39.24], [-2.55, 12.37, 39.23], [-0.88, 2.79, 39.23], [-4.26, 11.15, 37.2], [4.19, 6.38, 37.18], [0.8, 11.15, 37.18], [-2.63, 12.32, 35.05], [-5.92, 9.95, 35.06], [-0.87, 2.79, 35.19], [-4.34, 11.15, 33.0], [0.88, 11.14, 33.14], [4.16, 6.34, 33.23], [-0.88, 13.48, 33.11], [-0.5, 9.56, 31.06], [0.4, 0.7, 31.01], [-2.22, 11.89, 31.0], [-2.47, 8.63, 53.72], [0.71, 4.12, 53.72], [-0.88, 6.38, 53.17], [-0.88, 2.79, 51.67], [-2.66, 5.1, 51.47], [0.9, 7.65, 51.47], [2.5, 5.18, 51.67], [-0.88, 6.37, 49.48], [0.81, 4.01, 49.56], [-2.57, 8.74, 49.55], [0.8, 7.56, 47.47], [-2.56, 5.18, 47.47], [2.5, 5.18, 47.45], [-0.88, 6.37, 45.42], [-2.55, 8.78, 45.42], [0.8, 3.97, 45.42], [2.5, 8.76, 45.41], [2.5, 5.18, 43.39], [-2.58, 5.18, 43.36], [0.82, 7.57, 43.37], [0.81, 3.98, 41.29], [-2.58, 8.76, 41.29], [-4.26, 11.16, 41.27], [-4.26, 7.57, 39.24], [0.8, 7.55, 39.24], [-2.55, 5.2, 39.23], [-0.88, 9.96, 39.23], [2.5, 8.76, 37.2], [-2.57, 8.77, 37.18], [0.8, 3.98, 37.18], [-2.53, 5.21, 35.15], [0.77, 7.55, 35.14], [-0.88, 9.95, 35.12], [2.51, 8.77, 33.18], [0.88, 4.1, 33.16], [-2.58, 8.78, 33.01], [-0.95, 6.42, 33.1], [-1.06, 3.08, 31.41], [1.26, 7.14, 31.07], [-2.85, 5.44, 31.06]], "relaxed_positions_A": [[-1.69, 6.9, 7.29], [-3.38, 5.9, 6.76], [-3.38, 9.56, 8.59], [-1.69, 8.39, 8.6], [-1.69, 7.16, 10.31], [-3.38, 5.97, 10.29], [-3.38, 4.78, 11.98], [-1.69, 8.37, 11.98], [-1.69, 7.17, 13.67], [-3.38, 5.98, 13.67], [-3.38, 4.78, 15.36], [-1.69, 8.37, 15.36], [-1.69, 7.17, 17.05], [-3.38, 5.98, 17.05], [-3.38, 9.56, 18.74], [-1.69, 8.37, 18.74], [-1.69, 7.17, 20.43], [-3.38, 5.98, 20.43], [-3.38, 4.78, 22.12], [-1.69, 8.37, 22.12], [-1.69, 7.17, 23.81], [-3.38, 5.98, 23.81], [-3.37, 4.77, 25.51], [-1.69, 8.37, 25.51], [-1.69, 7.16, 27.2], [-3.37, 5.96, 27.22], [-3.31, 4.69, 28.87], [-1.67, 8.34, 28.93], [-1.69, 11.68, 7.29], [-3.38, 10.68, 6.76], [3.38, 4.78, 8.59], [5.07, 3.61, 8.6], [-1.69, 11.94, 10.31], [-3.38, 10.75, 10.29], [-3.38, 9.56, 11.98], [-1.69, 13.15, 11.98], [-1.69, 11.95, 13.67], [-3.38, 10.76, 13.67], [-3.38, 9.56, 15.36], [5.07, 3.59, 15.36], [-1.69, 11.95, 17.05], [-3.38, 10.76, 17.05], [3.38, 4.78, 18.74], [5.07, 3.59, 18.74], [-1.69, 11.95, 20.43], [-3.38, 10.76, 20.43], [-3.38, 9.56, 22.12], [5.07, 3.59, 22.12], [-1.69, 11.95, 23.81], [-3.38, 10.76, 23.81], [-3.38, 9.56, 25.5], [5.07, 3.6, 25.5], [-1.69, 11.94, 27.18], [-3.39, 10.79, 27.21], [-3.4, 9.27, 28.53], [5.04, 3.68, 28.8], [1.69, 2.12, 7.29], [-0.0, 1.12, 6.76], [-0.0, 4.78, 8.59], [1.69, 3.61, 8.6], [1.69, 2.38, 10.31], [0.0, 1.19, 10.29], [0.0, 0.0, 11.98], [1.69, 3.59, 11.98], [1.69, 2.39, 13.67], [0.0, 1.2, 13.67], [0.0, 0.0, 15.36], [1.69, 3.59, 15.36], [1.69, 2.39, 17.05], [0.0, 1.2, 17.05], [0.0, 4.78, 18.74], [1.69, 3.59, 18.74], [1.69, 2.39, 20.43], [0.0, 1.2, 20.43], [0.0, 0.0, 22.12], [1.69, 3.59, 22.12], [1.69, 2.39, 23.81], [0.0, 1.2, 23.81], [-6.74, 9.55, 25.51], [1.68, 3.58, 25.52], [1.68, 2.4, 27.23], [0.03, 1.16, 27.23], [-6.64, 9.44, 28.88], [1.69, 3.57, 29.05], [1.69, 6.9, 7.29], [-0.0, 5.9, 6.76], [-0.0, 9.56, 8.59], [1.69, 8.39, 8.6], [1.69, 7.16, 10.31], [0.0, 5.97, 10.29], [0.0, 4.78, 11.98], [1.69, 8.37, 11.98], [1.69, 7.17, 13.67], [0.0, 5.98, 13.67], [0.0, 4.78, 15.36], [1.69, 8.37, 15.36], [1.69, 7.17, 17.05], [0.0, 5.98, 17.05], [0.0, 9.56, 18.74], [1.69, 8.37, 18.74], [1.69, 7.17, 20.43], [0.0, 5.98, 20.43], [0.0, 4.78, 22.12], [1.69, 8.37, 22.12], [1.69, 7.17, 23.81], [0.0, 5.98, 23.81], [0.0, 4.78, 25.49], [1.68, 8.39, 25.5], [1.68, 7.19, 27.19], [-0.0, 6.01, 27.19], [0.02, 4.54, 28.53], [1.63, 8.51, 28.78], [1.69, 11.68, 7.29], [-0.0, 10.68, 6.76], [-0.0, 14.34, 8.59], [-5.07, 8.39, 8.6], [1.69, 11.94, 10.31], [0.0, 10.75, 10.29], [0.0, 9.56, 11.98], [-5.07, 8.37, 11.98], [-5.07, 7.17, 13.67], [0.0, 10.76, 13.67], [0.0, 9.56, 15.36], [-5.07, 8.37, 15.36], [1.69, 11.95, 17.05], [0.0, 10.76, 17.05], [0.0, 14.34, 18.74], [-5.07, 8.37, 18.74], [-5.07, 7.17, 20.43], [0.0, 10.76, 20.43], [0.0, 9.56, 22.12], [-5.07, 8.37, 22.12], [-5.07, 7.17, 23.81], [0.0, 10.76, 23.81], [-0.01, 9.58, 25.5], [-5.05, 8.35, 25.5], [-5.04, 7.15, 27.17], [0.01, 10.79, 27.18], [-0.05, 9.64, 28.81], [-5.02, 8.16, 29.0], [5.07, 6.9, 7.29], [3.38, 5.9, 6.76], [3.38, 9.56, 8.59], [-1.69, 3.61, 8.6], [5.07, 7.16, 10.31], [3.38, 5.97, 10.29], [3.38, 4.78, 11.98], [-1.69, 3.59, 11.98], [-1.69, 2.39, 13.67], [3.38, 5.98, 13.67], [3.38, 4.78, 15.36], [-1.69, 3.59, 15.36], [5.07, 7.17, 17.05], [3.38, 5.98, 17.05], [3.38, 9.56, 18.74], [-1.69, 3.59, 18.74], [-1.69, 2.39, 20.43], [3.38, 5.98, 20.43], [3.38, 4.78, 22.12], [-1.69, 3.59, 22.12], [5.07, 7.17, 23.81], [3.38, 5.98, 23.81], [3.37, 4.77, 25.48], [-1.68, 3.57, 25.49], [5.1, 7.11, 27.13], [3.36, 6.02, 27.15], [3.31, 4.63, 28.54], [-1.67, 3.46, 28.83], [4.27, 6.21, 53.75], [0.68, 11.26, 53.75], [-0.91, 13.52, 53.2], [-0.91, 9.93, 51.71], [-2.69, 12.24, 51.5], [-5.88, 10.01, 51.5], [-4.29, 7.54, 51.71], [-0.91, 13.51, 49.52], [0.78, 11.15, 49.59], [4.16, 6.32, 49.59], [-5.98, 9.92, 47.51], [-2.59, 12.32, 47.51], [-4.29, 7.54, 47.49], [-0.91, 13.51, 45.46], [4.18, 6.36, 45.45], [0.77, 11.11, 45.46], [-4.29, 11.12, 45.45], [-4.29, 7.54, 43.42], [-2.61, 12.32, 43.4], [-5.97, 9.93, 43.4], [0.79, 11.12, 41.32], [4.16, 6.34, 41.33], [2.47, 8.73, 41.3], [2.47, 5.15, 39.28], [-5.99, 9.91, 39.27], [-2.58, 12.34, 39.27], [-0.91, 2.76, 39.26], [-4.29, 11.12, 37.24], [4.17, 6.34, 37.22], [0.78, 11.12, 37.21], [-2.65, 12.3, 35.09], [-5.95, 9.92, 35.09], [-0.9, 2.76, 35.2], [-4.32, 11.09, 33.04], [0.87, 11.15, 33.19], [4.12, 6.29, 33.26], [-0.92, 13.44, 33.13], [-0.47, 9.59, 31.1], [0.36, 0.69, 31.02], [-2.24, 11.86, 31.02], [-2.5, 8.6, 53.75], [0.68, 4.09, 53.75], [-0.91, 6.35, 53.2], [-0.91, 2.76, 51.71], [-2.69, 5.07, 51.5], [0.88, 7.62, 51.5], [2.47, 5.15, 51.71], [-0.91, 6.34, 49.52], [0.78, 3.98, 49.59], [-2.6, 8.71, 49.59], [0.78, 7.53, 47.51], [-2.59, 5.15, 47.51], [2.47, 5.15, 47.49], [-0.91, 6.34, 45.46], [-2.58, 8.75, 45.45], [0.77, 3.94, 45.46], [2.47, 8.73, 45.45], [2.47, 5.15, 43.42], [-2.61, 5.15, 43.4], [0.79, 7.54, 43.4], [0.79, 3.95, 41.32], [-2.6, 8.73, 41.33], [-4.29, 11.12, 41.3], [-4.29, 7.54, 39.28], [0.77, 7.52, 39.27], [-2.58, 5.17, 39.27], [-0.91, 9.93, 39.26], [2.47, 8.73, 37.24], [-2.59, 8.74, 37.22], [0.78, 3.95, 37.21], [-2.55, 5.17, 35.17], [0.73, 7.53, 35.17], [-0.92, 9.92, 35.14], [2.48, 8.73, 33.21], [0.84, 4.04, 33.17], [-2.59, 8.74, 33.03], [-0.94, 6.38, 33.1], [-1.13, 3.04, 31.43], [1.22, 7.12, 31.11], [-2.91, 5.41, 31.08]], "largest_force_eV_per_A": 0.041}, "notes_on_the_results": {"warnings": ["r²SCAN all but closes Sc₂Te₃'s gap, so its edges are less sure.", "The joined cell has next to no gap in r²SCAN, so the offsets depend on how the states there are filled."]}, "run_times": ["structure search with the learned potential PET-MAD and D3 (248 atoms): 548 s on 16 vCPUs (AMD EPYC).", "r²SCAN+rVV10 potentials and edges of a bulk crystal in our DFT code, 2 runs (2 to 20 atoms): 4 to 26 s each on 16 vCPUs (AMD EPYC, Intel Xeon).", "HSE06 band edges of a bulk crystal in our DFT code (2 atoms): 8 s on 16 vCPUs (Intel Xeon).", "HSE06 band edges of a bulk crystal in our DFT code (20 atoms): 36 s on 60 vCPUs (AMD EPYC).", "r²SCAN+rVV10 relaxation of a slab in our DFT code, 3 runs (80 to 248 atoms): 131 to 1,332 s each on 16 vCPUs (AMD EPYC, Intel Xeon).", "r²SCAN+rVV10 single point of a slab in our DFT code, 3 runs (80 to 248 atoms): 120 to 424 s each on 16 vCPUs (AMD EPYC, Intel Xeon)."]}